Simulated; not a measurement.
{"property": "how strain changes a point defect's energies", "host": "bixbyite In2O3", "formula": "In2O3", "defect": "Ta on a site of In", "symbol": "Ta_In", "method": "Plane-wave PAW DFT, in a supercell of 160 sites with one k-point away from Γ, Gaussian smearing of 0.01 eV and no symmetry, at 0 K and without vibrations, dispersion or spin–orbit coupling. Each charge starts from its own lowest site, structure and spin, which a search of many sites, rebonded shapes and random moves had found in r²SCAN and HSE06, without strain. HSE06 relaxed the atoms to 0.005 eV/Å without strain, and to 0.01 at each strain of the series. DD-r²SCAN and r²SCAN each moved the atoms again, without strain. Each method has its own lattice and elastic constants, and its cutoff's middle is 510 eV in HSE06, 570 eV in DD-r²SCAN and 570 eV in r²SCAN. DD-r²SCAN is a dielectric-dependent global hybrid on r²SCAN, whose 23.2% of exact exchange is the inverse of r²SCAN's optical permittivity. Each relaxed cell was searched for lower electronic states. A strained one starts from the unstrained structure and magnetic order, so another form may come lower under strain. Dipoles come from the stress less the perfect supercell's, averaged over the defect's own symmetry. Charged formation energies have Kumagai and Oba's correction, with r²SCAN's static permittivity and its slope in the strain. Their dipoles take the band edge's own slope, in place of the program's estimated offset.", "known_error": "Against measurements, and as a share of their mean size, HSE06 missed the volumes of 12 dopants in Si, Ge, GaAs and diamond by 20% on average, the pressure shifts of 16 levels in Si, Ge, GaAs and InP by 19%, and the traceless dipoles of 6 defects in Si and diamond by 26%, with every clear sign right. Most of those levels' shifts are largely the band's own. No other host was checked, and so no oxide or nitride.", "definitions": "Strain and stress are positive in tension. The conventional cell's a lies along x and its b in the plane of x and y, and tensors are listed as xx, yy, zz, yz, xz and xy. The elastic dipole is minus the formation energy's slope in the strain, with the atoms' chemical potentials fixed. The relaxation volume is that energy's slope in the pressure, where 1 Å³ is 6.24 meV/GPa. It's the crystal's change of volume at a fixed number of sites. An atom's listed neighbours are only its nearest, and may leave out bonds that are over about a tenth longer. A charged defect's values depend on where its electrons go, and have the Fermi level tied to the valence band's top unless they name the conduction band. Where a strain splits either edge, dipoles and slopes take its mean, while the series takes the highest valence state and the lowest conduction one. Under biaxial strain the crystal is a film on the named plane with a free face, and under uniaxial stress a bar along the named direction with free sides, both by linear elasticity. Slopes are for the printed orientation under each equivalent plane or direction. The series takes at each sign the one that lowers the energy most, as if the defect could turn. The values hold only for the printed form and its copies under the host's symmetry. Any form on an unlike site or along an unlike bond wasn't strained, though it can lie close in energy and have slopes of the other sign.", "notes": [], "host_crystal": {"space_group": "Ia-3", "a_b_c_Å": {"HSE06": [10.139, 10.139, 10.139], "DD-r²SCAN": [10.079, 10.079, 10.079], "r²SCAN": [10.157, 10.157, 10.157]}, "volume_per_atom_Å3": {"HSE06": 13.03, "DD-r²SCAN": 12.8, "r²SCAN": 13.1}, "bulk_modulus_GPa": {"HSE06": 171, "DD-r²SCAN": 186, "r²SCAN": 169}, "elastic_constants_in_HSE06_GPa": {"C11": 260, "C12": 127, "C44": 67}, "band_gap_eV": {"HSE06": 2.64, "DD-r²SCAN": 3.67, "r²SCAN": 1.67}, "gap_under_pressure_meV_per_GPa": {"HSE06": 37.1, "DD-r²SCAN": 35.6, "r²SCAN": 33.7}, "dipole_to_add_per_unit_charge_for_the_conduction_band_in_HSE06_eV": [6.3, 6.3, 6.3, 0.0, 0.0, 0.0]}, "states": [{"charge": 2, "net_spin_μB": 0, "structure_in_HSE06": {"point_group_within_0.1_Å": "2", "in_words": "One Ta has 4 O at 1.95 to 1.96 Å and 2 O at 2.12 Å, and lies on a site of In, which in the perfect crystal has 6 neighbours at a mean 2.19 Å.", "nearest_atoms_Å": ["Ta 0.00 0.00 0.00", "O -0.86 -1.43 -1.01", "O 0.86 -1.43 1.01", "O -1.21 0.63 1.42", "O 1.21 0.63 -1.42", "O -1.36 1.18 -1.13", "O 1.36 1.18 1.13"]}, "Bader_charges_and_volumes_in_HSE06": "Ta +3.07 e and 9.4 Å³; the perfect host's In +1.97 e and 12.1 Å³; the perfect host's O -1.32 e and 13.6 Å³", "elastic_dipole_eV": {"HSE06": [-2.0, -2.2, -1.7, 0.0, 0.0, 0.0], "DD-r²SCAN": [-2.1, -2.3, -1.6, 0.0, 0.0, 0.0], "r²SCAN": [-1.8, -2.0, -1.4, 0.0, 0.2, 0.0]}, "relaxation_volume_Å3": {"HSE06": -1.9, "DD-r²SCAN": -1.7, "r²SCAN": -1.7}, "relaxation_volume_with_the_Fermi_level_at_the_conduction_band_Å3": {"HSE06": 10.0, "DD-r²SCAN": 9.7, "r²SCAN": 9.2}, "slopes_of_the_formation_energy": {"meV_per_%_of_biaxial_strain": {"(0 0 1)": {"HSE06": 26, "DD-r²SCAN": 28, "r²SCAN": 25}, "(0 1 0)": {"HSE06": 16, "DD-r²SCAN": 14, "r²SCAN": 12}, "(1 0 0)": {"HSE06": 19, "DD-r²SCAN": 18, "r²SCAN": 15}}, "meV_per_%_of_strain_under_uniaxial_stress": {"[1 1 0], [1 -1 0]": {"HSE06": 9, "DD-r²SCAN": 9, "r²SCAN": 8}, "[1 0 -1], [1 0 1], [0 1 -1], [0 1 1]": {"HSE06": 6, "DD-r²SCAN": 6, "r²SCAN": 5}}}}], "agreement_of_the_methods": "Each of the defect's volumes and slopes has 3 methods. Of the 6 that aren't close to zero, they agree on every sign, and their range is a median 12% of the largest size.", "series_in_HSE06": {"hydrostatic_pressure": {"volume_change_%": [-1.5, 0.0, 1.5], "pressure_GPa": [2.66, 0.0, -2.47], "band_gap_eV": [2.734, 2.637, 2.543], "charge_+2": {"change_in_formation_energy_meV": [-29, 0, 28], "the_same_at_the_conduction_band_meV": [164, 0, -161], "mean_distance_from_Ta_to_its_6_nearest_O_Å": [2.006, 2.012, 2.018]}}, "biaxial_strain_on_(0 0 1)_unless_another_is_named": {"strain_%": [-2.0, -1.0, 0.0, 1.0, 2.0], "stress_GPa": [-5.54, -2.7, 0.0, 2.56, 4.99], "volume_change_per_unit_strain": 1.02, "band_gap_eV": [2.72, 2.685, 2.637, 2.558, 2.467], "rise_of_the_valence_top_beyond_its_mean_slope_meV": [38, 15, 0, 13, 33], "charge_+2": {"plane": ["(0 0 1)", "(0 0 1)", null, "(0 1 0)", "(0 1 0)"], "change_in_formation_energy_meV": [15, 2, 0, 37, 82], "the_same_at_the_conduction_band_meV": [180, 98, 0, -122, -259], "mean_distance_from_Ta_to_its_6_nearest_O_Å": [2.004, 2.008, 2.012, 2.016, 2.021]}}, "uniaxial_stress_along_[1 1 0]_unless_another_is_named": {"strain_%": [-1.0, 0.0, 1.0], "stress_GPa": [-1.81, 0.0, 1.74], "volume_change_per_unit_strain": 0.35, "band_gap_eV": [2.654, 2.637, 2.612], "rise_of_the_valence_top_beyond_its_mean_slope_meV": [5, 0, 3], "charge_+2": {"direction": ["[1 1 0]", null, "[1 0 1]"], "change_in_formation_energy_meV": [1, 0, 9], "the_same_at_the_conduction_band_meV": [34, 0, -42], "mean_distance_from_Ta_to_its_6_nearest_O_Å": [2.011, 2.012, 2.015]}}}, "run_times": ["HSE06 relaxation and search for lower states of the perfect supercell, in the DFT code (160 atoms): 33 s on one H200.", "HSE06 relaxation and search for lower states, in the DFT code (160 atoms): 37 s on one H100.", "HSE06 relaxations and searches for lower states under strain of the perfect supercell, in the DFT code (160 atoms): 53 s on one H100.", "HSE06 relaxations and searches for lower states under strain of the perfect supercell, in the DFT code, 4 runs (160 atoms): 62 to 116 s each on one H200.", "HSE06 relaxations and searches for lower states under strain, in the DFT code (160 atoms): 239 s on one H100.", "DD-r²SCAN relaxation and search for lower states of the perfect supercell, in the DFT code (160 atoms): 50 s on one H100.", "DD-r²SCAN relaxation and search for lower states, in the DFT code (160 atoms): 47 s on one H100.", "r²SCAN relaxation and search for lower states of the perfect supercell, in the DFT code (160 atoms): 91 s on 16 vCPUs (AMD EPYC).", "r²SCAN relaxation and search for lower states, in the DFT code (160 atoms): 155 s on 16 vCPUs (AMD EPYC)."]}